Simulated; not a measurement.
{"material": "Pnnm CuSe₂(010) on Cmcm Gd₃NbO₇(010)", "family": "metals on semiconductors and insulators", "design": {"substrate": "Gd3NbO7", "film": "CuSe2", "fit": 1}, "method": "One abrupt interface between two stoichiometric slabs in vacuum, at 0 K, with the film strained to the substrate. Indices are on the axes of each space group's standard setting. Each crystal was relaxed beforehand in r²SCAN+rVV10 in VASP. The learned potential PET-MAD ranked its faces and endings, and with D3 chose the arrangement, and but for magnetic metals and some other magnets set the film's thinning and inner displacements and each slab's far face, which DFT holds as they are. r²SCAN+rVV10 in our DFT code (PAW, 480 eV, dipole correction) relaxed up to 6 Å on each side of the interface, and the same atoms of each slab alone, for up to three pairs of endings. The values are those of the pair with the highest work of separation less the cost of its two cuts, which is the potential's less what the bare slabs gain in DFT. Band edges are those of the unstrained bulk crystals in HSE06, plus any spin–orbit shift from r²SCAN in VASP, lined up by the atoms' potentials in each slab's middle, and followed to the interface along any field there.", "check_against_measurements": {"summary": "The barriers were compared with published measurements on 249 pairs, whatever face was measured and with a pair's two barriers related by its measured gap, and were 0.45 eV off for electrons and 0.53 for holes (root mean square), with the largest misses on wide gaps. Their differences between two substrates under one metal beat predicting none, though for electrons only narrowly without the gaps of over 5 eV, but those between two metals on one substrate didn't: they were 0.44 eV off against 0.38, though 70% of those measured at 0.2 eV or more had the right sign. The works were compared with those of 62 pairs, mostly from liquid drops on ceramics or glass and then raised by 28% (the median by which the solid metals' calculated surface energies exceed their liquids' measured surface tensions), and were 0.76 J/m² too high on average, most of all on nitrides, SiC and diamond, and their differences were worse than predicting none (1.04 against 0.54 J/m²). The dipole is unchecked. Where two metals' barriers were calculated to differ by 0.65 eV or more, the measured difference was typically a third of that, so a ranking of metals is the calculation's, and may not hold in real contacts. The 25 electron barriers that were calculated at 0.6 eV or less, with 1.5 eV or more for holes, were 0.5 eV too low on average. About a fifth of the library was added after this comparison: most of its magnets, ordered alloys and semimetals, every crystal of over 24 atoms, and those with Pr, Nd or a noble gas. Eleven electron barriers with those metals, seven of them Cr's, were then 0.77 eV off, or 0.43 without Cr on BN, which was 2.2 eV too low. Three more were stopped unfinished.", "properties": {"electron barrier": {"bar": "missed, with an error in a change of substrate of 0.63 eV, against a bar of 0.40 and 1.31 for predicting no change", "least_change_taken_as_resolved": "0.65 eV"}, "hole barrier": {"bar": "missed, with an error in a change of substrate of 0.80 eV, against a bar of 0.40 and 1.71 for predicting no change", "least_change_taken_as_resolved": "0.8 eV"}}, "failed": {"a barrier's change between two metals on one substrate": "an error of 0.44 eV, against a bar of 0.40 and 0.38 for predicting no change", "work of separation": "an error in a change of 1.04 J/m², against a bar of 0.45 and 0.54 for predicting no change"}}, "known_limit": "Against measurements of liquid metals on crystals with a gap, this method's works of separation did worse than predicting no change. They are those of ideal, clean faces, and can be many times the measured ones, above all on diamond, SiC and nitrides. Where our DFT code holds a lanthanide's 4f shell in the core, it uses pslibrary's PAW files with an added f projector. That projector was set by agreement with VASP, so a repeat in VASP isn't wholly independent.", "warnings": ["The 4f electrons of Gd are held in the core, as for a trivalent atom, by pslibrary's PAW files with an added f projector that was set by agreement with VASP.", "Nothing tests how far the two crystals would react in time, or whether this interface could be grown. Other faces, endings or oxygen contents can give very different values."], "caution": "Some of these results are doubtful; see the notes after them.", "substrate": {"formula": "Gd3NbO7", "space_group": "Cmcm", "lattice_lengths_A": [7.429, 10.543, 7.512], "face": "(010)", "cells_in_the_ending": 1, "outer_planes_before_relaxing": "O, Gd₂ at 1.4 Å, O₅ at 2.5 Å (the cut goes through a plane of O₆, and leaves it partly filled, with O)", "on_the_relaxed_bare_face": "each element's outermost atom lies at a depth of 0.0 Å for O, 1.2 Å for Gd and 3.6 Å for Nb", "hse06_gap_eV": 4.26, "r2scan_rvv10_gap_without_spin_orbit_coupling_eV": 3.24, "spin_orbit_coupling_included": true, "bare_ionisation_energy_eV": 6.91, "bare_electron_affinity_eV": 2.65}, "film": {"formula": "CuSe2", "space_group": "Pnnm", "lattice_lengths_A": [5.006, 6.195, 3.737], "face": "(010)", "cells_in_the_ending": 1, "outer_planes_before_relaxing": "Se, Cu at 0.7 Å, Se at 1.4 Å", "on_the_relaxed_bare_face": "each element's outermost atom lies at a depth of 0.0 Å for Se and 0.9 Å for Cu", "note": "The lattice lengths are the unstrained crystal's, and the bare levels the strained film's.", "bare_work_function_eV": 5.23}, "fit": "6 cells of CuSe₂(010) on 2 of Gd₃NbO₇(010), with [001] along [100], in 111.6 Å² and 248 atoms; the film is strained by +0.0% and −0.6% in the plane and +0.8% along its normal", "values": {"electron_barrier_eV": 2.11, "hole_barrier_eV": 2.15, "work_of_separation_J_per_m2": 0.57, "shortest_distance_across_A": 1.94, "interface_dipole_eV": 0.47}, "standard_errors": {}, "definitions": {"electron_barrier_eV": "The substrate's conduction edge less the Fermi level.", "hole_barrier_eV": "The Fermi level less the substrate's valence edge.", "work_of_separation_J_per_m2": "The energy to part the interface into two relaxed slabs, with the film still strained.", "shortest_distance_across_A": "The shortest distance between an atom of the substrate and one of the film.", "interface_dipole_eV": "How far joining raises the film's levels against the substrate's, from where a common vacuum level puts them."}, "search": ["the learned potential PET-MAD, with D3's dispersion, relaxed 32 placings, and has a work of separation of 0.61 J/m² for this one", "Gd₃NbO₇ ends, before relaxing and in one cell of its face, in O, Gd₂ at 1.4 Å, O₅ at 2.5 Å (the cut goes through a plane of O₆, and leaves it partly filled, with O)", "CuSe₂ ends, before relaxing and in one cell of its face, in Se, Cu at 0.7 Å, Se at 1.4 Å", "the potential has no spin, and was given Y in place of Gd"], "other_endings": [], "bonding": "shortest distance across 1.94 Å (Cu–O, the film's atom first); contacts within 1.17 times their covalent radii and 0.7 Å of both atoms' shortest: Cu–O 1.8 per nm² at 1.94–1.95 Å, Se–Gd 3.6 per nm² at 2.95–3.09 Å", "structure": {"cell_A": [[7.429, 0.0, 0.0], [0.0, 15.024, 0.0], [0.0, 0.0, 48.0]], "symbols": "O Gd Gd O O O O O O Gd Gd Nb Nb O O O O O O O Gd Gd Gd Gd O O O O O O O Gd Gd Nb Nb O O O O O O O Gd Gd Gd Gd O O O O O O O Gd Gd Nb Nb O O O O O O O Gd Gd Gd Gd O O O O O O O Gd Gd Nb Nb O O O O O O Gd Gd O O Gd Gd O O O O O O Gd Gd Nb Nb O O O O O O O Gd Gd Gd Gd O O O O O O O Gd Gd Nb Nb O O O O O O O Gd Gd Gd Gd O O O O O O O Gd Gd Nb Nb O O O O O O O Gd Gd Gd Gd O O O O O O O Gd Gd Nb Nb O O O O O O Gd Gd O Se Cu Se Se Cu Se Se Cu Se Se Cu Se Se Cu Se Se Cu Se Se Cu Se Se Cu Se Se Cu Se Se Cu Se Se Cu Se Se Cu Se Se Cu Se Se Cu Se Se Cu Se Se Cu Se Se Cu Se Se Cu Se Se Cu Se Se Cu Se Se Cu Se Se Cu Se Se Cu Se Se Cu Se", "substrate_atoms": 176, "positions_from_the_learned_potential_A": [[7.34, 5.63, 6.62], [5.76, 5.65, 7.95], [1.55, 5.61, 7.88], [3.64, 5.62, 8.65], [5.79, 0.14, 8.98], [5.8, 3.64, 8.94], [1.54, 0.11, 8.88], [1.53, 3.6, 8.9], [7.4, 5.63, 9.53], [3.73, 3.89, 10.2], [3.46, 14.92, 10.15], [7.41, 3.69, 10.06], [7.36, 0.06, 10.08], [7.43, 1.88, 10.84], [1.55, 7.33, 11.44], [1.43, 4.0, 11.47], [6.2, 7.24, 11.59], [5.97, 3.97, 11.49], [3.72, 1.88, 11.25], [3.73, 5.66, 11.51], [1.72, 1.89, 12.54], [5.71, 1.87, 12.54], [1.94, 5.66, 12.9], [5.48, 5.61, 12.93], [0.0, 1.88, 13.92], [0.0, 5.63, 13.99], [2.26, 0.24, 14.05], [2.26, 3.52, 14.05], [5.17, 0.24, 14.05], [5.17, 3.52, 14.05], [3.71, 5.63, 14.65], [0.0, 3.76, 15.35], [0.0, 0.0, 15.35], [3.71, 3.76, 15.35], [3.71, 0.0, 15.35], [3.71, 1.88, 16.05], [5.17, 7.27, 16.66], [5.17, 3.99, 16.66], [2.26, 7.27, 16.66], [2.26, 3.99, 16.66], [0.0, 1.88, 16.72], [0.0, 5.63, 16.79], [5.44, 1.88, 17.8], [1.99, 1.88, 17.8], [5.7, 5.63, 18.18], [1.72, 5.63, 18.18], [3.71, 1.88, 19.19], [3.71, 5.63, 19.26], [5.97, 0.24, 19.32], [5.97, 3.52, 19.32], [1.46, 0.24, 19.32], [1.46, 3.52, 19.32], [0.0, 5.63, 19.93], [3.71, 3.76, 20.62], [3.71, 0.0, 20.62], [0.0, 3.76, 20.62], [0.0, 0.0, 20.62], [0.0, 1.88, 21.32], [1.46, 7.27, 21.93], [1.46, 3.99, 21.93], [5.97, 7.27, 21.93], [5.97, 3.99, 21.93], [3.71, 1.88, 21.99], [3.71, 5.63, 22.06], [1.75, 1.88, 23.03], [5.65, 1.88, 23.09], [2.0, 5.63, 23.45], [5.43, 5.63, 23.44], [0.03, 1.89, 24.48], [0.0, 5.62, 24.76], [2.5, 0.28, 24.35], [2.48, 3.49, 24.4], [5.23, 0.22, 24.52], [5.24, 3.55, 24.57], [3.72, 5.63, 25.24], [7.12, 3.62, 25.85], [7.14, 0.09, 25.79], [3.59, 3.79, 25.96], [3.59, 14.96, 25.89], [3.62, 1.84, 26.52], [5.42, 7.43, 27.02], [5.17, 3.8, 27.15], [2.25, 7.46, 27.13], [2.01, 3.84, 27.04], [7.26, 1.81, 27.31], [5.22, 1.75, 28.17], [1.9, 1.77, 28.05], [3.5, 1.12, 29.31], [7.34, 13.15, 6.62], [5.76, 13.16, 7.95], [1.55, 13.12, 7.88], [3.64, 13.14, 8.65], [5.79, 7.66, 8.98], [5.8, 11.15, 8.94], [1.54, 7.63, 8.88], [1.53, 11.12, 8.9], [7.4, 13.15, 9.53], [3.73, 11.4, 10.2], [3.46, 7.41, 10.15], [7.41, 11.2, 10.06], [7.36, 7.58, 10.08], [7.43, 9.4, 10.84], [1.55, 14.84, 11.44], [1.43, 11.51, 11.47], [6.2, 14.75, 11.59], [5.97, 11.48, 11.49], [3.72, 9.39, 11.25], [3.73, 13.17, 11.51], [1.72, 9.4, 12.54], [5.71, 9.38, 12.54], [1.94, 13.17, 12.9], [5.48, 13.12, 12.93], [0.0, 9.39, 13.92], [0.0, 13.15, 13.99], [2.26, 7.75, 14.05], [2.26, 11.03, 14.05], [5.17, 7.75, 14.05], [5.17, 11.03, 14.05], [3.71, 13.15, 14.65], [0.0, 11.27, 15.35], [0.0, 7.51, 15.35], [3.71, 11.27, 15.35], [3.71, 7.51, 15.35], [3.71, 9.39, 16.05], [5.17, 14.79, 16.66], [5.17, 11.51, 16.66], [2.26, 14.79, 16.66], [2.26, 11.51, 16.66], [0.0, 9.39, 16.72], [0.0, 13.15, 16.79], [5.44, 9.39, 17.8], [1.99, 9.39, 17.8], [5.7, 13.15, 18.18], [1.72, 13.15, 18.18], [3.71, 9.39, 19.19], [3.71, 13.15, 19.26], [5.97, 7.75, 19.32], [5.97, 11.03, 19.32], [1.46, 7.75, 19.32], [1.46, 11.03, 19.32], [0.0, 13.15, 19.93], [3.71, 11.27, 20.62], [3.71, 7.51, 20.62], [0.0, 11.27, 20.62], [0.0, 7.51, 20.62], [0.0, 9.39, 21.32], [1.46, 14.79, 21.93], [1.46, 11.51, 21.93], [5.97, 14.79, 21.93], [5.97, 11.51, 21.93], [3.71, 9.39, 21.99], [3.71, 13.15, 22.06], [1.78, 9.38, 23.08], [5.68, 9.39, 23.02], [2.0, 13.15, 23.41], [5.43, 13.15, 23.42], [7.4, 9.38, 24.46], [0.0, 13.15, 24.68], [2.19, 7.71, 24.56], [2.2, 11.05, 24.51], [4.95, 7.76, 24.39], [4.95, 11.0, 24.35], [3.71, 13.15, 25.12], [0.28, 11.18, 25.77], [0.3, 7.64, 25.83], [3.83, 11.34, 25.88], [3.84, 7.47, 25.94], [3.82, 9.42, 26.49], [5.21, 14.84, 27.05], [5.46, 11.45, 26.91], [1.95, 14.85, 26.9], [2.22, 11.44, 27.03], [0.16, 9.46, 27.27], [5.53, 9.49, 28.0], [2.2, 9.49, 28.12], [3.91, 10.07, 29.31], [7.22, 10.98, 41.38], [1.64, 12.34, 40.46], [7.22, 14.01, 40.09], [1.64, 11.44, 38.17], [7.22, 14.89, 37.53], [1.65, 13.34, 36.81], [7.22, 10.87, 35.11], [1.66, 12.41, 34.31], [7.22, 13.94, 33.71], [1.56, 11.55, 31.72], [7.2, 14.82, 31.37], [1.59, 13.48, 30.39], [7.22, 5.97, 41.38], [1.64, 7.34, 40.46], [7.22, 9.0, 40.09], [1.64, 6.43, 38.17], [7.22, 9.88, 37.53], [1.65, 8.33, 36.81], [7.24, 5.82, 35.14], [1.66, 7.39, 34.36], [7.19, 8.95, 33.8], [1.68, 6.42, 31.88], [7.04, 9.88, 31.53], [1.44, 8.48, 30.75], [7.22, 0.96, 41.38], [1.64, 2.33, 40.46], [7.22, 3.99, 40.09], [1.64, 1.42, 38.17], [7.22, 4.87, 37.53], [1.65, 3.32, 36.81], [7.23, 0.79, 35.11], [1.65, 2.35, 34.4], [7.23, 3.91, 33.81], [1.61, 1.46, 31.91], [7.31, 4.79, 31.54], [1.67, 3.43, 30.61], [3.5, 10.98, 41.38], [5.36, 12.34, 40.46], [3.5, 14.01, 40.09], [5.36, 11.44, 38.17], [3.5, 14.89, 37.53], [5.36, 13.34, 36.81], [3.48, 10.88, 35.04], [5.33, 12.42, 34.34], [3.49, 14.0, 33.56], [5.33, 11.59, 31.87], [3.51, 0.02, 30.97], [5.38, 13.42, 30.41], [3.5, 5.97, 41.38], [5.36, 7.34, 40.46], [3.5, 9.0, 40.09], [5.36, 6.43, 38.17], [3.5, 9.88, 37.53], [5.36, 8.33, 36.81], [3.5, 5.86, 35.11], [5.34, 7.39, 34.41], [3.48, 9.03, 33.61], [5.48, 6.38, 32.03], [3.48, 9.95, 31.24], [5.3, 8.3, 30.73], [3.5, 0.96, 41.38], [5.36, 2.33, 40.46], [3.5, 3.99, 40.09], [5.36, 1.42, 38.17], [3.5, 4.87, 37.53], [5.36, 3.32, 36.81], [3.5, 0.78, 35.05], [5.37, 2.36, 34.4], [3.5, 3.92, 33.77], [5.42, 1.46, 31.92], [3.57, 4.78, 31.52], [5.47, 3.44, 30.63]], "relaxed_positions_A": [[7.34, 5.63, 6.62], [5.76, 5.65, 7.95], [1.55, 5.61, 7.88], [3.64, 5.62, 8.65], [5.79, 0.14, 8.98], [5.8, 3.64, 8.94], [1.54, 0.11, 8.88], [1.53, 3.6, 8.9], [7.4, 5.63, 9.53], [3.73, 3.89, 10.2], [3.46, 14.92, 10.15], [7.41, 3.69, 10.06], [7.36, 0.06, 10.08], [7.43, 1.88, 10.84], [1.55, 7.33, 11.44], [1.43, 4.0, 11.47], [6.2, 7.24, 11.59], [5.97, 3.97, 11.49], [3.72, 1.88, 11.25], [3.73, 5.66, 11.51], [1.72, 1.89, 12.54], [5.71, 1.87, 12.54], [1.94, 5.66, 12.9], [5.48, 5.61, 12.93], [0.0, 1.88, 13.92], [0.0, 5.63, 13.99], [2.26, 0.24, 14.05], [2.26, 3.52, 14.05], [5.17, 0.24, 14.05], [5.17, 3.52, 14.05], [3.71, 5.63, 14.65], [0.0, 3.76, 15.35], [0.0, 0.0, 15.35], [3.71, 3.76, 15.35], [3.71, 0.0, 15.35], [3.71, 1.88, 16.05], [5.17, 7.27, 16.66], [5.17, 3.99, 16.66], [2.26, 7.27, 16.66], [2.26, 3.99, 16.66], [0.0, 1.88, 16.72], [0.0, 5.63, 16.79], [5.44, 1.88, 17.8], [1.99, 1.88, 17.8], [5.7, 5.63, 18.18], [1.72, 5.63, 18.18], [3.71, 1.88, 19.19], [3.71, 5.63, 19.26], [5.97, 0.24, 19.32], [5.97, 3.52, 19.32], [1.46, 0.24, 19.32], [1.46, 3.52, 19.32], [0.0, 5.63, 19.93], [3.71, 3.76, 20.62], [3.71, 0.0, 20.62], [0.0, 3.76, 20.62], [0.0, 0.0, 20.62], [0.0, 1.88, 21.32], [1.46, 7.27, 21.93], [1.46, 3.99, 21.93], [5.97, 7.27, 21.93], [5.97, 3.99, 21.93], [3.71, 1.88, 21.99], [3.71, 5.63, 22.06], [1.75, 1.88, 23.04], [5.66, 1.88, 23.09], [2.0, 5.62, 23.48], [5.44, 5.63, 23.48], [0.03, 1.88, 24.54], [0.0, 5.62, 24.78], [2.48, 0.27, 24.41], [2.46, 3.49, 24.46], [5.21, 0.22, 24.57], [5.22, 3.54, 24.61], [3.72, 5.63, 25.29], [7.17, 3.63, 25.91], [7.19, 0.08, 25.85], [3.63, 3.78, 25.99], [3.63, 14.97, 25.93], [3.65, 1.84, 26.6], [5.39, 7.42, 27.06], [5.21, 3.81, 27.19], [2.22, 7.44, 27.17], [2.05, 3.84, 27.09], [7.29, 1.8, 27.39], [5.25, 1.76, 28.26], [1.93, 1.79, 28.14], [3.53, 1.07, 29.44], [7.34, 13.15, 6.62], [5.76, 13.16, 7.95], [1.55, 13.12, 7.88], [3.64, 13.14, 8.65], [5.79, 7.66, 8.98], [5.8, 11.15, 8.94], [1.54, 7.63, 8.88], [1.53, 11.12, 8.9], [7.4, 13.15, 9.53], [3.73, 11.4, 10.2], [3.46, 7.41, 10.15], [7.41, 11.2, 10.06], [7.36, 7.58, 10.08], [7.43, 9.4, 10.84], [1.55, 14.84, 11.44], [1.43, 11.51, 11.47], [6.2, 14.75, 11.59], [5.97, 11.48, 11.49], [3.72, 9.39, 11.25], [3.73, 13.17, 11.51], [1.72, 9.4, 12.54], [5.71, 9.38, 12.54], [1.94, 13.17, 12.9], [5.48, 13.12, 12.93], [0.0, 9.39, 13.92], [0.0, 13.15, 13.99], [2.26, 7.75, 14.05], [2.26, 11.03, 14.05], [5.17, 7.75, 14.05], [5.17, 11.03, 14.05], [3.71, 13.15, 14.65], [0.0, 11.27, 15.35], [0.0, 7.51, 15.35], [3.71, 11.27, 15.35], [3.71, 7.51, 15.35], [3.71, 9.39, 16.05], [5.17, 14.79, 16.66], [5.17, 11.51, 16.66], [2.26, 14.79, 16.66], [2.26, 11.51, 16.66], [0.0, 9.39, 16.72], [0.0, 13.15, 16.79], [5.44, 9.39, 17.8], [1.99, 9.39, 17.8], [5.7, 13.15, 18.18], [1.72, 13.15, 18.18], [3.71, 9.39, 19.19], [3.71, 13.15, 19.26], [5.97, 7.75, 19.32], [5.97, 11.03, 19.32], [1.46, 7.75, 19.32], [1.46, 11.03, 19.32], [0.0, 13.15, 19.93], [3.71, 11.27, 20.62], [3.71, 7.51, 20.62], [0.0, 11.27, 20.62], [0.0, 7.51, 20.62], [0.0, 9.39, 21.32], [1.46, 14.79, 21.93], [1.46, 11.51, 21.93], [5.97, 14.79, 21.93], [5.97, 11.51, 21.93], [3.71, 9.39, 21.99], [3.71, 13.15, 22.06], [1.77, 9.38, 23.07], [5.68, 9.39, 23.03], [2.0, 13.16, 23.45], [5.43, 13.14, 23.45], [7.41, 9.38, 24.52], [0.0, 13.15, 24.7], [2.21, 7.72, 24.59], [2.22, 11.04, 24.55], [4.97, 7.76, 24.45], [4.96, 11.0, 24.4], [3.71, 13.15, 25.18], [0.24, 11.19, 25.82], [0.26, 7.63, 25.88], [3.8, 11.33, 25.91], [3.8, 7.47, 25.97], [3.78, 9.42, 26.56], [5.23, 14.83, 27.1], [5.42, 11.44, 26.96], [2.0, 14.85, 26.97], [2.2, 11.44, 27.09], [0.13, 9.45, 27.33], [5.5, 9.48, 28.08], [2.16, 9.48, 28.21], [3.9, 10.06, 29.45], [7.2, 11.0, 41.55], [1.63, 12.37, 40.63], [7.2, 14.04, 40.26], [1.63, 11.47, 38.34], [7.2, 14.92, 37.7], [1.63, 13.37, 36.98], [7.21, 10.9, 35.22], [1.65, 12.44, 34.44], [7.21, 13.94, 33.85], [1.48, 11.57, 31.78], [7.16, 14.87, 31.5], [1.51, 13.5, 30.47], [7.2, 6.0, 41.55], [1.63, 7.36, 40.63], [7.2, 9.03, 40.26], [1.63, 6.46, 38.34], [7.2, 9.91, 37.7], [1.63, 8.36, 36.98], [7.25, 5.84, 35.24], [1.66, 7.41, 34.48], [7.18, 8.95, 33.95], [1.68, 6.38, 31.9], [7.03, 9.89, 31.66], [1.44, 8.51, 30.9], [7.2, 0.99, 41.55], [1.63, 2.36, 40.63], [7.2, 4.02, 40.26], [1.63, 1.45, 38.34], [7.2, 4.9, 37.7], [1.63, 3.35, 36.98], [7.22, 0.8, 35.22], [1.65, 2.36, 34.51], [7.23, 3.9, 33.95], [1.57, 1.46, 31.99], [7.29, 4.8, 31.64], [1.65, 3.45, 30.73], [3.49, 11.0, 41.55], [5.35, 12.37, 40.63], [3.49, 14.04, 40.26], [5.35, 11.47, 38.34], [3.49, 14.92, 37.7], [5.35, 13.37, 36.98], [3.47, 10.94, 35.13], [5.32, 12.44, 34.47], [3.48, 14.05, 33.63], [5.32, 11.6, 31.98], [3.49, 0.04, 31.1], [5.36, 13.43, 30.52], [3.49, 6.0, 41.55], [5.35, 7.36, 40.63], [3.49, 9.03, 40.26], [5.35, 6.46, 38.34], [3.49, 9.91, 37.7], [5.35, 8.36, 36.98], [3.48, 5.92, 35.22], [5.33, 7.4, 34.56], [3.47, 9.08, 33.7], [5.51, 6.37, 32.15], [3.46, 9.99, 31.34], [5.31, 8.29, 30.85], [3.49, 0.99, 41.55], [5.35, 2.36, 40.63], [3.49, 4.02, 40.26], [5.35, 1.45, 38.34], [3.49, 4.9, 37.7], [5.35, 3.35, 36.98], [3.49, 0.82, 35.13], [5.36, 2.36, 34.52], [3.5, 3.96, 33.91], [5.42, 1.5, 32.01], [3.59, 4.8, 31.63], [5.47, 3.48, 30.72]], "largest_force_eV_per_A": 0.06}, "notes_on_the_results": {"warnings": ["Gd₃NbO₇'s bare levels, and so the dipole, are those of its partly filled plane, and may be far from a real surface's. So may the line-up, where the crystals hardly bond."]}, "run_times": ["structure search with the learned potential PET-MAD and D3 (248 atoms): 743 s on 16 vCPUs (AMD EPYC).", "r²SCAN+rVV10 potentials and edges of a bulk crystal in our DFT code (22 atoms): 8 s on 16 vCPUs (AMD EPYC).", "HSE06 band edges of a bulk crystal in our DFT code (22 atoms): 48 s on 60 vCPUs (AMD EPYC).", "r²SCAN+rVV10 relaxation of a slab in our DFT code, 3 runs (176 to 248 atoms): 1,017 to 5,480 s each on 16 vCPUs (AMD EPYC).", "r²SCAN+rVV10 single point of a slab in our DFT code (248 atoms): 2,142 s on 60 vCPUs (Intel Xeon).", "r²SCAN+rVV10 single point of a slab in our DFT code (176 atoms): 595 s on 16 vCPUs (AMD EPYC).", "r²SCAN+rVV10 relaxation of a slab in our DFT code (72 atoms): 111 s on 16 vCPUs (AMD EPYC).", "r²SCAN+rVV10 single point of a slab in our DFT code (72 atoms): 83 s on 16 vCPUs (Intel Xeon)."]}